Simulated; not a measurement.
{"material": "P-6m2 WC(10-10) on F-43m VFeSb(100)", "family": "metals on semiconductors and insulators", "design": {"substrate": "VFeSb", "film": "WC", "fit": 1}, "method": "One abrupt interface between two stoichiometric slabs in vacuum, at 0 K, with the film strained to the substrate. Indices are on the axes of each space group's standard setting. Each crystal was relaxed beforehand in r²SCAN+rVV10 in VASP. The learned potential PET-MAD ranked its faces and endings, and with D3 chose the arrangement, and but for magnetic metals and some other magnets set the film's thinning and inner displacements and each slab's far face, which DFT holds as they are. r²SCAN+rVV10 in our DFT code (PAW, 480 eV, dipole correction) relaxed up to 6 Å on each side of the interface, and the same atoms of each slab alone, for up to three pairs of endings. The values are those of the pair with the highest work of separation less the cost of its two cuts, which is the potential's less what the bare slabs gain in DFT. Band edges are those of the unstrained bulk crystals in HSE06, plus any spin–orbit shift from r²SCAN in VASP, lined up by the atoms' potentials in each slab's middle, and followed to the interface along any field there.", "check_against_measurements": {"summary": "The barriers were compared with published measurements on 249 pairs, whatever face was measured and with a pair's two barriers related by its measured gap, and were 0.45 eV off for electrons and 0.53 for holes (root mean square), with the largest misses on wide gaps. Their differences between two substrates under one metal beat predicting none, though for electrons only narrowly without the gaps of over 5 eV, but those between two metals on one substrate didn't: they were 0.44 eV off against 0.38, though 70% of those measured at 0.2 eV or more had the right sign. The works were compared with those of 62 pairs, mostly from liquid drops on ceramics or glass and then raised by 28% (the median by which the solid metals' calculated surface energies exceed their liquids' measured surface tensions), and were 0.76 J/m² too high on average, most of all on nitrides, SiC and diamond, and their differences were worse than predicting none (1.04 against 0.54 J/m²). The dipole is unchecked. Where two metals' barriers were calculated to differ by 0.65 eV or more, the measured difference was typically a third of that, so a ranking of metals is the calculation's, and may not hold in real contacts. The 25 electron barriers that were calculated at 0.6 eV or less, with 1.5 eV or more for holes, were 0.5 eV too low on average. About a fifth of the library was added after this comparison: most of its magnets, ordered alloys and semimetals, every crystal of over 24 atoms, and those with Pr, Nd or a noble gas. Eleven electron barriers with those metals, seven of them Cr's, were then 0.77 eV off, or 0.43 without Cr on BN, which was 2.2 eV too low. Three more were stopped unfinished.", "properties": {"electron barrier": {"bar": "missed, with an error in a change of substrate of 0.63 eV, against a bar of 0.40 and 1.31 for predicting no change", "least_change_taken_as_resolved": "0.65 eV"}, "hole barrier": {"bar": "missed, with an error in a change of substrate of 0.80 eV, against a bar of 0.40 and 1.71 for predicting no change", "least_change_taken_as_resolved": "0.8 eV"}}, "failed": {"a barrier's change between two metals on one substrate": "an error of 0.44 eV, against a bar of 0.40 and 0.38 for predicting no change", "work of separation": "an error in a change of 1.04 J/m², against a bar of 0.45 and 0.54 for predicting no change"}}, "known_limit": "Against measurements of liquid metals on crystals with a gap, this method's works of separation did worse than predicting no change. They are those of ideal, clean faces, and can be many times the measured ones, above all on diamond, SiC and nitrides. Our DFT code often warns that a k-mesh, which is shifted off Γ, lacks the crystal's symmetry. For 107 bulk crystals with that warning, the HSE06 gaps were within 0.1 eV of VASP's. Its effect on the slabs is untested.", "warnings": ["Nothing tests how far the two crystals would react in time, or whether this interface could be grown. Other faces, endings or oxygen contents can give very different values."], "caution": "Some of these results are doubtful; see the notes after them.", "substrate": {"formula": "VFeSb", "space_group": "F-43m", "lattice_lengths_A": [5.738, 5.738, 5.738], "face": "(100)", "cells_in_the_ending": 2, "outer_planes_before_relaxing": "Fe, V₂Sb₂ at 1.4 Å, Fe₂ at 2.9 Å", "on_the_relaxed_bare_face": "each element's outermost atom lies at a depth of 0.0 Å for Fe, 0.9 Å for Sb and 1.3 Å for V", "hse06_gap_eV": 1.44, "r2scan_rvv10_gap_without_spin_orbit_coupling_eV": 0.6, "spin_orbit_coupling_included": true, "bare_ionisation_energy_eV": 4.61, "bare_electron_affinity_eV": 3.16}, "film": {"formula": "WC", "space_group": "P-6m2", "lattice_lengths_A": [2.905, 2.905, 2.833], "face": "(10-10)", "cells_in_the_ending": 1, "outer_planes_before_relaxing": "C, W at 0.8 Å, C at 2.5 Å", "on_the_relaxed_bare_face": "each element's outermost atom lies at a depth of 0.0 Å for C and 0.6 Å for W", "note": "The lattice lengths are the unstrained crystal's, and the bare levels the strained film's.", "bare_work_function_eV": 5.46}, "fit": "4 cells of WC(10-10) on 2 of VFeSb(100), with [1-210] along [001], in 32.9 Å² and 88 atoms; the film is strained by +1.3% and −1.2% in the plane and +0.0% along its normal", "values": {"electron_barrier_eV": 0.94, "hole_barrier_eV": 0.5, "work_of_separation_J_per_m2": 3.51, "shortest_distance_across_A": 1.91, "interface_dipole_eV": 1.36}, "standard_errors": {}, "definitions": {"electron_barrier_eV": "The substrate's conduction edge less the Fermi level.", "hole_barrier_eV": "The Fermi level less the substrate's valence edge.", "work_of_separation_J_per_m2": "The energy to part the interface into two relaxed slabs, with the film still strained.", "shortest_distance_across_A": "The shortest distance between an atom of the substrate and one of the film.", "interface_dipole_eV": "How far joining raises the film's levels against the substrate's, from where a common vacuum level puts them."}, "search": ["the learned potential PET-MAD, with D3's dispersion, relaxed 32 placings, and has a work of separation of 3.38 J/m² for this one", "VFeSb(100) is made neutral by a partly filled outer plane, and ends, before relaxing and in 2 cells of its face, in Fe, V₂Sb₂ at 1.4 Å, Fe₂ at 2.9 Å", "WC ends, before relaxing and in one cell of its face, in C, W at 0.8 Å, C at 2.5 Å"], "other_endings": [], "bonding": "shortest distance across 1.91 Å (C–Fe, the film's atom first); contacts within 1.17 times their covalent radii and 0.7 Å of both atoms' shortest: C–Fe 6.1 per nm² at 1.91 Å, C–V 12.1 per nm² at 2.14–2.50 Å, W–Fe 6.1 per nm² at 2.52–2.53 Å, W–Sb 6.1 per nm² at 3.38 Å", "structure": {"cell_A": [[4.058, 4.058, 0.0], [-4.058, 4.058, 0.0], [0.0, 0.0, 48.0]], "symbols": "Fe V Sb V Sb Fe Fe V Sb V Sb Fe Fe V Sb V Sb Fe Fe V Sb V Sb Fe Fe V Sb V Sb Fe Fe V Sb V Sb Fe Fe V Sb V Sb Fe Fe V Sb V Sb Fe W C W C W C W C W C W C W C W C W C W C W C W C W C W C W C W C W C W C W C W C", "substrate_atoms": 48, "positions_from_the_learned_potential_A": [[-0.0, 6.09, 6.88], [-1.72, 6.09, 8.18], [-0.01, 3.74, 7.81], [1.7, 6.09, 8.19], [-0.01, 0.32, 7.81], [-2.03, 4.06, 9.42], [2.02, 4.06, 9.42], [-0.0, 0.0, 10.81], [-2.03, 2.03, 10.9], [0.0, 4.06, 10.81], [2.03, 2.03, 10.9], [-0.0, 6.09, 12.3], [0.0, 2.03, 12.3], [2.03, 2.03, 13.73], [-0.0, 4.06, 13.73], [-2.03, 2.03, 13.73], [0.0, 0.0, 13.73], [-2.03, 4.06, 15.17], [2.03, 4.06, 15.17], [-4.06, 4.06, 16.6], [-2.03, 2.03, 16.6], [0.0, 4.06, 16.6], [2.03, 2.03, 16.6], [0.0, 6.09, 18.04], [0.0, 2.03, 18.04], [2.03, 2.03, 19.47], [0.0, 4.06, 19.47], [-2.03, 2.03, 19.47], [0.0, 0.0, 19.47], [-2.03, 4.06, 20.91], [2.03, 4.06, 20.91], [-4.06, 4.06, 22.34], [-2.03, 2.03, 22.34], [0.0, 4.06, 22.34], [2.03, 2.03, 22.34], [0.0, 6.09, 23.78], [0.0, 2.03, 23.78], [-2.02, 6.03, 25.16], [0.08, 4.05, 25.26], [-2.02, 2.09, 25.16], [3.99, 4.06, 25.26], [-2.03, 4.04, 26.46], [2.04, 4.05, 26.78], [3.86, 3.98, 28.43], [-2.15, 2.16, 27.96], [0.24, 4.11, 28.44], [-1.87, 5.94, 27.96], [0.02, 2.02, 29.06], [1.03, 3.03, 41.12], [-1.0, 7.09, 40.39], [2.05, 4.05, 38.68], [-2.01, 6.07, 37.83], [1.03, 3.03, 36.16], [-0.99, 7.09, 35.32], [2.05, 4.05, 33.65], [-2.0, 6.08, 32.8], [1.05, 3.05, 31.15], [-0.94, 7.13, 30.28], [-1.0, 1.0, 41.12], [-3.03, 5.06, 40.39], [0.02, 2.02, 38.68], [-4.04, 4.05, 37.83], [-1.0, 1.0, 36.16], [-3.02, 5.06, 35.32], [0.02, 2.02, 33.64], [0.02, 8.09, 32.8], [3.04, 5.05, 31.15], [-3.07, 5.04, 30.38], [-1.0, 5.06, 41.12], [1.03, 5.06, 40.39], [0.02, 6.08, 38.68], [0.02, 4.05, 37.83], [-1.0, 5.06, 36.16], [1.03, 5.06, 35.32], [0.02, 6.07, 33.63], [0.02, 4.05, 32.8], [-0.98, 5.06, 31.07], [0.98, 5.02, 30.28], [-3.03, 3.03, 41.12], [-1.0, 3.03, 40.39], [-2.01, 4.05, 38.68], [-2.01, 2.02, 37.83], [-3.03, 3.03, 36.16], [-0.99, 3.03, 35.32], [-2.01, 4.05, 33.62], [2.04, 6.07, 32.8], [1.02, 7.09, 31.07], [-0.95, 3.05, 30.38]], "relaxed_positions_A": [[-0.0, 6.09, 6.88], [-1.72, 6.09, 8.18], [-0.01, 3.74, 7.81], [1.7, 6.09, 8.19], [-0.01, 0.32, 7.81], [-2.03, 4.06, 9.42], [2.02, 4.06, 9.42], [-0.0, 0.0, 10.81], [-2.03, 2.03, 10.9], [0.0, 4.06, 10.81], [2.03, 2.03, 10.9], [0.0, 6.09, 12.3], [0.0, 2.03, 12.3], [2.03, 2.03, 13.73], [0.0, 4.06, 13.73], [-2.03, 2.03, 13.73], [0.0, 0.0, 13.73], [-2.03, 4.06, 15.17], [2.03, 4.06, 15.17], [-4.06, 4.06, 16.6], [-2.03, 2.03, 16.6], [0.0, 4.06, 16.6], [2.03, 2.03, 16.6], [0.0, 6.09, 18.04], [0.0, 2.03, 18.04], [2.03, 2.03, 19.47], [0.0, 4.06, 19.47], [-2.03, 2.03, 19.47], [0.0, 0.0, 19.47], [-2.03, 4.06, 20.91], [2.03, 4.06, 20.91], [-4.06, 4.06, 22.34], [-2.03, 2.03, 22.34], [0.0, 4.06, 22.34], [2.03, 2.03, 22.34], [0.0, 6.09, 23.78], [0.0, 2.03, 23.78], [-2.02, 6.03, 25.16], [0.09, 4.05, 25.25], [-2.03, 2.09, 25.16], [3.98, 4.06, 25.26], [-2.02, 4.05, 26.47], [2.03, 4.05, 26.81], [3.83, 3.97, 28.5], [-2.13, 2.17, 27.97], [0.25, 4.13, 28.5], [-1.91, 5.94, 27.97], [0.01, 2.02, 29.11], [1.03, 3.03, 41.13], [-1.0, 7.09, 40.41], [2.04, 4.05, 38.7], [-2.02, 6.08, 37.84], [1.03, 3.04, 36.17], [-1.0, 7.09, 35.33], [2.04, 4.05, 33.67], [-2.01, 6.08, 32.82], [1.05, 3.05, 31.17], [-0.95, 7.14, 30.31], [-1.0, 1.01, 41.13], [-3.03, 5.06, 40.41], [0.01, 2.02, 38.7], [-4.05, 4.05, 37.84], [-1.0, 1.01, 36.17], [-3.03, 5.06, 35.33], [0.01, 2.02, 33.66], [0.01, 8.1, 32.81], [3.03, 5.05, 31.17], [-3.06, 5.04, 30.39], [-1.0, 5.06, 41.13], [1.02, 5.06, 40.41], [0.01, 6.08, 38.7], [0.01, 4.05, 37.84], [-1.0, 5.06, 36.17], [1.03, 5.06, 35.33], [0.01, 6.08, 33.66], [0.01, 4.06, 32.81], [-0.99, 5.07, 31.1], [0.97, 5.02, 30.31], [-3.03, 3.03, 41.13], [-1.0, 3.03, 40.41], [-2.02, 4.05, 38.7], [-2.02, 2.02, 37.84], [-3.03, 3.04, 36.17], [-1.0, 3.03, 35.33], [-2.02, 4.05, 33.64], [2.03, 6.08, 32.82], [1.01, 7.09, 31.1], [-0.97, 3.06, 30.39]], "largest_force_eV_per_A": 0.031}, "notes_on_the_results": {"warnings": ["The slab of VFeSb carries a field, by which its levels are put 0.19 eV higher at the interface than in its middle. The values are less sure for that.", "Alone, the slab of VFeSb has states deep in its gap, as a face that isn't fully reconstructed does. Its bare levels, the dipole and the work may therefore be far from a real surface's, and so may the line-up where the crystals hardly bond."]}, "run_times": ["structure search with the learned potential PET-MAD and D3 (88 atoms): 155 s on 16 vCPUs (Intel Xeon).", "r²SCAN+rVV10 potentials and edges of a bulk crystal in our DFT code (3 atoms): 7 s on 16 vCPUs (Intel Xeon).", "HSE06 band edges of a bulk crystal in our DFT code (3 atoms): 13 s on 16 vCPUs (AMD EPYC).", "r²SCAN+rVV10 relaxation of a slab in our DFT code, 3 runs (40 to 88 atoms): 147 to 662 s each on 16 vCPUs (Intel Xeon).", "r²SCAN+rVV10 single point of a slab in our DFT code, 3 runs (40 to 88 atoms): 55 to 416 s each on 16 vCPUs (Intel Xeon)."]}